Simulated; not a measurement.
{"property": "local vibrational modes of a defect", "host": "β-Si₃N₄", "formula": "Si3N4", "defect": "B on a site of Si paired with O on a site of N", "symbol": "B_Si–O_N", "charge": "0", "space_group_of_the_host": "P6_3/m", "series": ["Local modes of B on a site of Si paired with another defect, in β-Si₃N₄", "Local modes of B_Si–O_N in β-Si₃N₄, by charge", "Local modes of B_Si–O_N(0) across hosts"], "method": "Every value is calculated by DFT, and not measured, in the plane-wave PAW program VASP 6.6.1, and is in the meta-GGA r²SCAN unless it's under another method's name. The cell has 84 sites, on the lattice of r²SCAN in our DFT code, with one mean-value k-point, a cutoff of 500 eV and the PAW files B_GW, N_GW_new, O_GW_new and Si. Each run began with a rough one in PBEsol. The form and spin that it starts from were the lowest at this charge in HSE06, in a search of many sites, shapes and spins in our DFT code, on an earlier build, in which this charge is stable for some Fermi levels. That leaves out states whose carrier spreads into the host's bands. Such a search misses a lower form in about 4% of cases. r²SCAN relaxed that start, and moved each light atom (B#1 and O#2) by ±0.02 Å along three axes. The other force constants began as the perfect supercell's in r²SCAN, with guessed springs for new bonds. Those that a local mode needs were then calculated, by further moves along it, until at least 95% of it lay along calculated moves. That analysis is by our own code. To compare methods, the screened hybrid HSE06 and the GGAs PBEsol and RPBE were each set to relax the defect in that cell, and to move it there along the highest of those modes, up to three (only the highest of a degenerate set), allowing for a small change in their shape. All keep that one lattice. Each method's own would change its values. There is no dispersion term, spin–orbit coupling, temperature or zero-point expansion of the lattice.", "lab_check": "For modes of heavier atoms, r²SCAN passed a check against 45 measured lines in semiconductors, with none in an oxide. It found no mode for one. Its harmonic values of the rest were 2.0% off on average and 9% at worst, and its changes between defects in one host were 8% off, with the right sign in 269 of the 270 that were over 3%. HSE06 was about 2% off, and PBEsol and RPBE 3 to 4% too low. Over both H and heavier atoms, 45 isotope shifts were 4.6% off. Most of the measured lines were read in abstracts, reviews and tables, and no mode in a gap of the host's bands was among them.", "known_error": "In 95 defects in oxides, nitrides and other crystals with wide gaps, a cell of about twice this size changed local modes by 0.5% on average and 2.6% at most, but for one that relaxed otherwise. A 2×2×2 k-mesh changed those of about 120 defects by 0.2% on average and 3% at most. Harder PAW files at 950 eV changed 115 defects' modes by 0.5% on average and 7% at most. Moving every atom changed three defects' by at most 0.2%. A mode near a band's edge can count as local in one cell and not in another, and one can be missed if it's weakly localised, above all in a gap, or if it lies mostly on a displaced neighbour. Under 1,000 cm⁻¹ HSE06's values, which come from its forces, are now and then rough. ", "definitions": "A local mode here lies outside the perfect crystal's phonon bands (over 1% above their top, or in a gap and 2.5% clear of them), and has at least 30% of its kinetic energy on the light atoms and their neighbours. The defect's other atoms may have modes of their own, which are given apart, and only where they were calculated and lie over 2% above the bands. The point group is that of the atoms within about 3 Å of the defect, to 0.05 Å. Modes that it makes degenerate are given as one, at their mean, since the cell's shape and its k-points can split them, and can lower the point group too. Wavenumbers are harmonic unless they're called anharmonic, and are for each element's commonest isotope. Whether a mode shows in infrared absorption or Raman scattering isn't calculated. A light atom's force constants and own wavenumbers are with every other atom held, along its three principal axes, and aren't lines of a spectrum. Its quartiles are those of the wavenumbers among which its kinetic energy along that axis is shared once all atoms move. Inside the host's bands these are rough, since they rest mostly on the perfect crystal's force constants, and are no sharp lines. A small v is a vacancy.", "structure_in_r²SCAN": {"shape": "One B lies 0.61 Å from a 4-fold site of Si, with 3 N at 1.47 to 1.51 Å. One O lies on a 3-fold site of N, with 2 Si at 1.65 Å. Those two atoms are 2.55 Å apart.", "point_group": "Cs", "atoms_Å": {"B#1": "0.000 0.000 0.000", "O#2": "2.094 -1.457 0.001", "N#3": "-0.859 -1.196 -0.001", "N#4": "0.363 0.634 -1.317", "N#5": "0.361 0.631 1.320", "Si#6": "1.757 -3.070 -0.003", "Si#7": "3.542 -0.668 -0.001"}, "largest_force_left_eV/Å": 0.003}, "electrons_in_r²SCAN": {"net_spin_μB": 0, "least_gap_within_one_spin_at_the_k_point_eV": 5.33, "energies_of_other_net_spins_above_it_unrelaxed_eV": {"2 μB": 5.28}}, "top_of_the_host's_phonon_bands_in_r²SCAN": "1121 cm⁻¹, from the force constants of a perfect cell of 168 sites. Those lack the long-range field of the longest longitudinal optical waves, which may lie higher, or in a gap. Without that field a gap among the optical bands can also close, and a mode in it then isn't listed.", "local_modes": [{"r²SCAN_wavenumber_cm⁻¹": 1162, "degeneracy": 1, "lies": "4% above the host's phonon bands, but so near them that the longest longitudinal optical waves, which the cell lacks, may reach it", "motion": "It mainly stretches N#3–B#1.", "shares_of_its_kinetic_energy": {"B#1": 0.46, "N#3": 0.24, "N#5": 0.03, "N#4": 0.03}, "moves_for_a_longest_of_1": {"B#1": "0.51 0.86 0.03", "O#2": "-0.04 -0.07 0.00", "N#3": "-0.41 -0.49 -0.01", "N#4": "-0.05 -0.21 0.01", "N#5": "-0.06 -0.22 -0.04"}, "changes_of_bonds_with_those_moves": {"B#1–N#3": 1.64, "B#1–N#4": -0.57, "B#1–N#5": -0.65, "O#2–Si#6": -0.1}, "direction_of_B#1's_move": "88° from the c axis", "isotopes_in_r²SCAN": [{"change": "¹⁰B in place of ¹¹B at B#1", "wavenumber_cm⁻¹": 1190, "shift_cm⁻¹": 27.8}, {"change": "¹⁵N in place of ¹⁴N at N#3", "wavenumber_cm⁻¹": 1153, "shift_cm⁻¹": -8.6}], "by_method_cm⁻¹": {"r²SCAN": 1162, "HSE06": 1179, "PBEsol": 1161, "RPBE": 1164}, "methods'_range_as_%_of_their_mean": 1.6}], "light_atoms_in_r²SCAN": [{"atom": "B#1", "neighbours_Å": {"N#3": 1.473, "N#4": 1.506, "N#5": 1.507}, "principal_axes": [{"axis": "0.50 0.86 -0.01", "force_constant_eV/Å²": 37.2, "own_wavenumber_cm⁻¹": 958, "quartiles_cm⁻¹": [740, 1060, 1160]}, {"axis": "-0.01 -0.01 -1.00", "force_constant_eV/Å²": 33.2, "own_wavenumber_cm⁻¹": 906, "quartiles_cm⁻¹": [720, 970, 1120]}, {"axis": "0.86 -0.50 0.00", "force_constant_eV/Å²": 13.1, "own_wavenumber_cm⁻¹": 570, "quartiles_cm⁻¹": [420, 630, 630]}]}, {"atom": "O#2", "neighbours_Å": {"Si#6": 1.647, "Si#7": 1.649}, "angle_between_them_°": 130, "principal_axes": [{"axis": "-0.60 -0.80 0.00", "force_constant_eV/Å²": 44.2, "own_wavenumber_cm⁻¹": 867, "quartiles_cm⁻¹": [880, 930, 1000]}, {"axis": "-0.80 0.60 0.00", "force_constant_eV/Å²": 16.0, "own_wavenumber_cm⁻¹": 521, "quartiles_cm⁻¹": [310, 480, 680]}, {"axis": "0.00 0.00 1.00", "force_constant_eV/Å²": 7.86, "own_wavenumber_cm⁻¹": 365, "quartiles_cm⁻¹": [300, 340, 400]}]}], "bonds_by_method_Å": {"mean from B#1 to N#3, N#4 and N#5": {"r²SCAN": 1.495, "HSE06": 1.493, "PBEsol": 1.492, "RPBE": 1.493}, "mean from O#2 to Si#6 and Si#7": {"r²SCAN": 1.648, "HSE06": 1.646, "PBEsol": 1.656, "RPBE": 1.658}}, "host_crystal": {"primitive_cell_Å": ["0.0000 0.0000 -2.9061", "3.8027 -6.5865 0.0000", "-7.6055 0.0000 0.0000"], "supercell_matrices": {"84 sites": [[2, 1, 0], [2, -1, -1], [-2, 0, -1]]}}, "run_times": ["r²SCAN relaxation, force constants and local modes, in VASP, in the small cell (84 atoms): 2,476 s on 16 vCPUs (AMD EPYC).", "HSE06 relaxation and displacements, in VASP, in the small cell (84 atoms): 553 s on 16 vCPUs (Intel Xeon).", "PBEsol relaxation and displacements, in VASP, in the small cell (84 atoms): 142 s on 16 vCPUs (AMD EPYC).", "RPBE relaxation and displacements, in VASP, in the small cell (84 atoms): 240 s on 16 vCPUs (AMD EPYC).", "r²SCAN single point at another spin, in VASP, in the small cell (84 atoms): 123 s on 16 vCPUs (AMD EPYC)."]}